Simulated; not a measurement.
{"property": "nucleation of a metal on a surface: a small cluster, flat against heaped", "metal": "Nb", "atoms": 2, "substrate": "TiN(111), with a full layer of O in the places of the next N", "series": ["Nb clusters on TiN(111), with a full layer of O in the places of the next N, by the number of atoms", "Clusters of 2 atoms on TiN(111), with a full layer of O in the places of the next N, by the metal", "Clusters of 2 Nb atoms, by the substrate"], "slab": "The slab was cut from the bulk crystal, with 7 atomic layers, of which 4 are Ti. The lowest 3 are held at the bulk's places. A held layer of O covers its back. Its cell has 108 atoms. The full, ordered layer is an idealised ending.", "method": "Plane-wave PAW DFT, with a dipole correction, a 3×3 k-mesh and 0.15 eV of Gaussian smearing, from which the energies are extrapolated to none. r²SCAN+rVV10 (cutoff 570 eV) chose the structures. RPBE (510 eV) and PBEsol (510 eV) relaxed those again wherever they give a value, with no wider search. All are on r²SCAN+rVV10's lattice. In the DFT code each final energy had a search for lower electronic states with collinear spins, which doesn't try every magnetic order. There is no spin–orbit, zero-point or thermal term, and no vibrations were calculated. The free atom is in each method's lowest state, which needn't be the real atom's.", "search": "The learned potentials PET-MAD-S v1.6.0 and PET-OMat-S v1.0.0 (with D3) and a third one relaxed 350 random, grown and altered starts, and any that split or came within 4.3 Å of its periodic image was dropped. r²SCAN+rVV10 at 450 eV on a 2×2 k-mesh shifted off Γ began to relax 19 of their low structures, and went on with 9, of which 7 had the full settings. A potential also chose some of the relaxations' steps, but every structure here ends on DFT's own forces (at most 0.06 eV/Å, or 0.08 in the other relaxed methods).", "definitions": "A cluster is heaped if an atom sits on top of others, or stands over 1.2 Å above one and clearly further from the slab, so an upright one counts. Any other is called flat, and can be tilted, puckered or even three-dimensional. Either may be a saddle. One under which a bond of the slab has parted counts apart, as reacted. Reactions, alloying and defects weren't searched for. But for their difference, the energies are of the lower of flat and heaped, and a positive binding is a gain.", "known_errors": "This method missed our own marks against measurements. In r²SCAN+rVV10, dimers' binding on metals had a median error of 47% (0.09 eV; always guessing the measured median gives 34%), too strong in 6 of 14, with the right sign in 10 of 11 changes over 0.1 eV. Lone atoms' binding, nearly all on metals, had a median error of 26% (0.53 eV; always guessing the measured median gives 15%), too strong in 21 of 26, with the right sign in 48 of 62 changes over 0.1 eV. Whether the flat cluster of six is the lower gave the observed wetting in 50 of 59 pairs, and wrongly said 'wets' in 9 and 'does not wet' in 0, while guessing that metals alone are wetted gets 50. No nitride, silica or passivated face was among these. A search of twice the effort from another seed, on 25 random pairs of this sort, ended over 0.1 eV lower for 8 of 129 structures and as much higher for 1 (by at most 1.2 eV, or 11% of that one's binding against free atoms). It found 6 forms that the first hadn't, and missed 3. With a denser mesh (and a metal one layer thicker) or a wider sheet, the binding per atom of 12 clusters of four against free atoms moved by at most 0.09 eV (2%). Heaped less flat moved by at most 0.11 eV (10% of its mean size), but for one case whose new search missed the lowest heap, by 2.0 eV.", "doubts": ["Some of these results are doubtful; see the notes after them."], "structures_in_r²SCAN+rVV10": {"surface_cell_ang": [[10.35, 0.0], [-5.17, 8.96]], "flat": {"shape": "a line", "raised_atoms": 0, "distances_between_neighbours_ang": [2.36], "each_atom's_nearest_in_the_slab_ang": ["O 1.98, O 2.10", "O 1.95, O 2.07"], "heights_over_the_clean_slab's_highest_atom_but_H_ang": [1.53, 1.63], "largest_move_of_a_slab_atom_but_H_ang": 0.58, "bader_charge_e": 2.1, "atoms'_Hirshfeld_moments_muB": [0.7, 0.0], "moment_of_the_cell_muB": 0.7, "work_function_eV": 3.6, "binding_within_the_cluster_lifted_off_and_frozen_eV": 2.95, "binding_of_that_frozen_cluster_to_the_slab_eV": 5.34, "distance_to_its_periodic_image_ang": 8.1, "atoms_from_its_middle_ang": ["Nb 0.87 0.80 -0.05", "Nb -0.87 -0.80 0.05"], "nearest_slab_atoms_ang": ["O -0.16 -1.73 -1.50", "O -0.17 1.66 -1.51", "O -2.30 -0.05 -1.24", "O 2.31 -0.04 -1.33", "Ti 0.66 -0.07 -2.59", "Ti -1.93 -1.58 -2.62", "O 2.38 2.93 -1.54", "O -2.76 -3.05 -1.55"]}, "heaped": {"shape": "a line", "raised_atoms": 1, "distances_between_neighbours_ang": [2.25], "each_atom's_nearest_in_the_slab_ang": ["O 3.77", "O 2.07, O 2.08, O 2.08"], "heights_over_the_clean_slab's_highest_atom_but_H_ang": [3.5, 1.25], "largest_move_of_a_slab_atom_but_H_ang": 0.17, "bader_charge_e": 1.39, "atoms'_Hirshfeld_moments_muB": [2.3, 0.1], "moment_of_the_cell_muB": 2.4, "work_function_eV": 3.88, "binding_within_the_cluster_lifted_off_and_frozen_eV": 3.28, "binding_of_that_frozen_cluster_to_the_slab_eV": 3.7, "distance_to_its_periodic_image_ang": 10.3, "atoms_from_its_middle_ang": ["Nb 0.01 0.00 1.13", "Nb -0.01 0.00 -1.13"], "nearest_slab_atoms_ang": ["O 0.87 -1.53 -2.21", "O -1.78 0.00 -2.21", "O 0.88 1.54 -2.21", "Ti 1.76 0.00 -3.40", "Ti -0.89 1.53 -3.40", "Ti -0.89 -1.53 -3.41"]}, "reacted": {"shape": "a line", "distances_between_neighbours_ang": [2.89], "each_atom's_nearest_in_the_slab_ang": ["O 1.92, O 1.99, O 2.02", "O 1.92, O 1.99, O 2.02"], "heights_over_the_clean_slab's_highest_atom_but_H_ang": [1.16, 1.16], "slab_bonds_parted": {"O–Ti": 3}, "largest_move_of_a_slab_atom_but_H_ang": 2.46, "bader_charge_e": 2.79, "atoms'_Hirshfeld_moments_muB": [0.0, 0.0], "moment_of_the_cell_muB": 0.0, "work_function_eV": 4.07, "distance_to_its_periodic_image_ang": 8.0, "atoms_from_its_middle_ang": ["Nb -1.25 -0.72 0.00", "Nb 1.25 0.72 0.00"], "nearest_slab_atoms_ang": ["O -0.14 0.24 1.23", "O 2.21 -0.74 -0.96", "O -0.46 -2.28 -0.96", "O -3.03 -0.78 -0.96", "O 2.19 2.23 -0.96", "Ti 0.41 -0.70 -2.12", "Ti -2.17 0.73 -2.16", "Ti 0.46 2.24 -2.16", "Ti -2.17 -2.30 -2.21", "Ti 3.08 0.74 -2.21", "N 1.31 0.74 -3.38", "N -1.29 -0.76 -3.38"]}}, "lone_adatom": {"binding_against_the_free_atom_eV": {"r²SCAN+rVV10": 4.95, "RPBE": 4.71, "PBEsol": 6.11}, "in_r²SCAN+rVV10": {"each_atom's_nearest_in_the_slab_ang": ["O 2.00, O 2.00, O 2.00"], "heights_over_the_clean_slab's_highest_atom_but_H_ang": [1.01], "largest_move_of_a_slab_atom_but_H_ang": 0.24, "bader_charge_e": 1.42, "atoms'_Hirshfeld_moments_muB": [0.0], "moment_of_the_cell_muB": 0.0, "work_function_eV": 4.11}}, "free_atom's_unpaired_electrons": {"r²SCAN+rVV10": 5.0, "RPBE": 5.0, "PBEsol": 5.0}, "bulk_metal_cohesive_energy_eV": {"r²SCAN+rVV10": 6.76, "RPBE": 6.39, "PBEsol": 7.7}, "clean_slab_in_r²SCAN+rVV10": {"work_function_eV": 5.64}, "notes_on_the_results": {"doubts": ["With 2 Nb, a flat structure that was about 0.9 eV lower on the rough settings didn't keep that form as it was relaxed further. So the flat one that is left lies high, and the energies that would rest on it are left out.", "With 2 Nb a reacted structure lies lower in r²SCAN+rVV10, so the intact ones that the energies use are only metastable.", "The program questioned the state or energy of the heaped cluster in r²SCAN+rVV10 (reoriented_spins) and the free atom in PBEsol (fractionally_occupied_shell)."]}, "run_times": ["relaxations with a learned potential, and not DFT, 6 runs (109 to 110 atoms): 1 to 10 s each on one shared H100.", "search for a cluster's structures on the learned potential PET-MAD-S v1.6.0, 2 runs (109 to 110 atoms): 191 to 680 s each on 8 vCPUs (AMD EPYC, Intel Xeon).", "search for a cluster's structures on the learned potential PET-OMat-S v1.0.0, 2 runs (109 to 110 atoms): 207 to 456 s each on 8 vCPUs (AMD EPYC).", "r²SCAN+rVV10 points of a first look at a cluster, in the DFT code, 14 runs (109 to 110 atoms): 10 to 19 s each on one H100.", "r²SCAN+rVV10 points of a first look at a cluster (first steps chosen on PET-MAD-S v1.6.0, corrected to them), in the DFT code, 5 runs (109 to 110 atoms): 20 to 32 s each on one H100.", "r²SCAN+rVV10 points of a first look at a cluster (first steps chosen on PET-OMat-S v1.0.0, corrected to them), in the DFT code, 5 runs (109 to 110 atoms): 18 to 46 s each on one H100.", "r²SCAN+rVV10 points that relax a cluster (first steps chosen on PET-MAD-S v1.6.0, corrected to them), in the DFT code, 2 runs (110 atoms): 18 to 19 s each on one H100.", "r²SCAN+rVV10 points that relax a cluster, with the search for lower states (first steps chosen on PET-MAD-S v1.6.0, corrected to them), in the DFT code, 4 runs (110 atoms): 88 to 297 s each on one H100.", "r²SCAN+rVV10 points that relax a cluster, with the search for lower states, in the DFT code, 5 runs (110 atoms): 62 to 311 s each on one H100.", "RPBE points that relax a cluster, with the search for lower states (first steps chosen on PET-MAD-S v1.6.0, corrected to them), in the DFT code, 2 runs (110 atoms): 54 to 97 s each on one H100.", "PBEsol points that relax a cluster, with the search for lower states (first steps chosen on PET-MAD-S v1.6.0, corrected to them), in the DFT code, 2 runs (110 atoms): 51 to 70 s each on one H100.", "r²SCAN+rVV10 single points of a cluster lifted off its slab, with the search for lower states, in the DFT code, 2 runs (2 atoms): 12 to 15 s each on one H100.", "r²SCAN+rVV10 relaxation of a clean slab (108 atoms): 559 s on 16 vCPUs (AMD EPYC).", "test of whether clusters break a slab's bonds, on the learned potential PET-MAD-S v1.6.0 (112 atoms): 114 s on 4 vCPUs (Intel Xeon).", "test of whether clusters break a slab's bonds, on the learned potential PET-OMat-S v1.0.0 (112 atoms): 93 s on 4 vCPUs (Intel Xeon).", "drawing of a cluster's random starts, 14 runs (109 to 114 atoms): 3 to 4 s each on 4 vCPUs (AMD EPYC, Intel Xeon).", "r²SCAN+rVV10 points that relax a cluster, with the search for lower states (first steps chosen on PET-OMat-S v1.0.0, corrected to them), in the DFT code (109 atoms): 54 s on one H100.", "RPBE relaxation of a clean slab, 2 runs (108 atoms): 32 to 301 s each on 16 vCPUs (AMD EPYC).", "RPBE points that relax a cluster, with the search for lower states (first steps chosen on PET-OMat-S v1.0.0, corrected to them), in the DFT code (109 atoms): 33 s on one H100.", "PBEsol relaxation of a clean slab, 2 runs (108 atoms): 33 to 298 s each on 16 vCPUs (AMD EPYC).", "PBEsol points that relax a cluster, with the search for lower states (first steps chosen on PET-OMat-S v1.0.0, corrected to them), in the DFT code (109 atoms): 40 s on one H100.", "r²SCAN+rVV10 single point of a clean slab, with the search for lower states, in the DFT code (108 atoms): 525 s on 16 vCPUs (AMD EPYC).", "r²SCAN+rVV10 states of a free atom in the DFT code (1 atoms): 95 s on 8 vCPUs (AMD EPYC).", "r²SCAN+rVV10 relaxation of a bulk metal in the DFT code (1 atoms): 14 s on 8 vCPUs (AMD EPYC).", "RPBE single point of a clean slab, with the search for lower states, in the DFT code (108 atoms): 273 s on 16 vCPUs (AMD EPYC).", "RPBE states of a free atom in the DFT code (1 atoms): 28 s on 8 vCPUs (AMD EPYC).", "RPBE relaxation of a bulk metal in the DFT code (1 atoms): 11 s on 8 vCPUs (AMD EPYC).", "PBEsol single point of a clean slab, with the search for lower states, in the DFT code (108 atoms): 321 s on 16 vCPUs (AMD EPYC).", "PBEsol states of a free atom in the DFT code (1 atoms): 17 s on 8 vCPUs (AMD EPYC).", "PBEsol relaxation of a bulk metal in the DFT code (1 atoms): 14 s on 8 vCPUs (AMD EPYC)."]}